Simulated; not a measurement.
{"series": "Adsorption of Sn(NMe2)4 on rutile TiO₂(110)", "what_changes": "how the surface is ended", "about": "These values are gathered from the members' own records, and the series may have further members that aren't given here. A pair of members is compared in the methods that have both. The methods disagree on it if two put it in opposite orders, each by more than any stated margin, and it's otherwise too close to tell if one is within that margin. Signs are counted likewise. A percentage is null where the mean size is within the margin. Agreement between methods doesn't show that they're right.", "quantities": [{"quantity": "adsorption energy, in eV", "methods_and_checks": ["Plane-wave PAW DFT, with one adsorbate in a periodic slab's cell. A learned potential proposed the poses, r²SCAN+rVV10 relaxed the best, and the other functionals took its lowest structure, which they relaxed again on metals and left as it was elsewhere, so another form may be lower in them. Each value is for the lowest structure found in which the adsorbate stays whole, counted from the clean slab and the free adsorbate, and is negative for binding. A member that reacted in every start, or in effect in its lowest structure, is missing. Reactions weren't searched for and no barrier was calculated, so a member with no remark on a lower product may be only metastable too. Members can also differ in their cell, as each one's coverage shows, and unlike surfaces in their slab's thickness and in how fully they're ended."], "members": [{"member": "bare rutile TiO₂(110)", "note": "0.9 per nm²; N bonded to the surface's Ti at 2.37 Å; the search also met a lower product of a reaction, at -3.23 eV in r²SCAN+rVV10; its class is unchecked against measurements", "r²SCAN+rVV10": -2.13, "rev-vdW-DF2": -1.7, "RPBE-D3": -1.9, "HSE06-D3": -2.26, "ωB97M-V": -2.25}, {"member": "chlorinated rutile TiO₂(110), with 2.6 terminal Cl and 2.6 bridging Cl per nm²", "note": "0.9 per nm²; N bonded to the surface's Ti at 2.15 Å, with 3 Ti–O bonds of the slab opened; its class is unchecked against measurements; its own record has a doubt", "r²SCAN+rVV10": -1.22, "rev-vdW-DF2": -1.11, "RPBE-D3": -1.28, "HSE06-D3": -1.17}, {"member": "fluorinated rutile TiO₂(110), with 5.2 terminal F and 5.2 bridging F per nm²", "note": "0.9 per nm²; Sn bonded to the surface's F at 2.10 Å; counted from a metastable form of the clean slab; its class is unchecked against measurements; its own record has a doubt", "r²SCAN+rVV10": -1.72, "rev-vdW-DF2": -1.35, "RPBE-D3": -1.4, "HSE06-D3": -0.82}], "agreement": {"margin": 0.05, "all methods": {"on_each_member's_sign": {"agree": 3, "disagree": 0}, "on_each_pair's_order": {"agree": 2, "disagree": 1}}, "rev-vdW-DF2 against r²SCAN+rVV10": {"on_each_member's_sign": {"agree": 3, "disagree": 0}, "on_each_pair's_order": {"agree": 3, "disagree": 0}, "mean_difference": 0.303, "mean_absolute_difference_as_percent_of_the_mean_size": 17.9, "mean_absolute_difference_in_changes_between_members_as_percent_of_their_mean_size": 35.2}, "RPBE-D3 against r²SCAN+rVV10": {"on_each_member's_sign": {"agree": 3, "disagree": 0}, "on_each_pair's_order": {"agree": 3, "disagree": 0}, "mean_difference": 0.163, "mean_absolute_difference_as_percent_of_the_mean_size": 12.0, "mean_absolute_difference_in_changes_between_members_as_percent_of_their_mean_size": 41.8}, "HSE06-D3 against r²SCAN+rVV10": {"on_each_member's_sign": {"agree": 3, "disagree": 0}, "on_each_pair's_order": {"agree": 2, "disagree": 1}, "mean_difference": 0.273, "mean_absolute_difference_as_percent_of_the_mean_size": 21.3, "mean_absolute_difference_in_changes_between_members_as_percent_of_their_mean_size": 113.2}}}]}